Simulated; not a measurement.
{"formula": "Rb2LiYAt6", "space_group": "Fm-3m", "property": "Bader charges", "method": {"name": "r²SCAN+rVV10, with Bader's analysis of the density", "program": "our DFT code", "known_error": "In our tests on over 100 crystals, our DFT code's and VASP's mean charges of an element differed by 0.01 e in the median, and by about 0.3 e at most, in perchlorates, where our DFT code's match a calculation with all the electrons."}, "notes": ["A Bader charge is not an oxidation state: in a salt it's usually smaller, and in an alloy it also counts how the atoms share the space.", "Our own script averages the atoms' charges, and gives any maximum of the density on a bond between two like atoms of a non-metal or metalloid to those atoms.", "The values leave out spin–orbit coupling.", "The remaining notes are on the crystal's structure and ground state.", "Nearly all the compounds of At from which the hull is built are copies of like elements' compounds, so a missing competing phase is likelier than usual.", "Spin–orbit coupling, left out unless a result names it, is strong in At. In our r²SCAN tests it raised four astatides' formation energies by 0.2 eV per At atom, lowered KAtF₄'s by as much, and narrowed the astatides' gaps by up to 0.9 eV.", "The gap in r²SCAN+rVV10 is typically 20 to 30% too narrow, by our tests.", "With spin–orbit coupling a gap in r²SCAN+rVV10 is usually too narrow, so it needn't be nearer the real one than the gap without."], "values": {"mean_charges_e": {"Rb": 0.87, "Li": 0.9, "Y": 1.89, "At": -0.76}, "mean_basin_volumes_Å3": {"Rb": 35.2, "Li": 4.1, "Y": 16.3, "At": 59.4}}, "structure": {"cell": {"a": 12.141}, "sites": [["Rb", "8c", 0.25, 0.25, 0.25], ["Li", "4a", 0, 0, 0], ["Y", "4b", 0.5, 0.5, 0.5], ["At", "24e", 0.2464, 0, 0]], "relaxed_in": "r²SCAN+rVV10", "starting_structure": "a guess, made by putting other elements into another crystal's structure, with its cell estimated from like compounds, by learned potentials and a fit to DFT's volumes"}, "ground_state": {"method": "r²SCAN+rVV10", "program": "our DFT code", "energy_above_hull_meV_per_atom": 42, "magnetic_order": "none"}, "run_times": {"this_property": ["Our DFT code, r²SCAN+rVV10 single point with Bader charges (10 atoms, 5×5×5 k-mesh): 29 s on 4 vCPUs (Intel Xeon)."]}}